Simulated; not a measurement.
{"formula": "FrNbBr6", "space_group": "C2/c", "property": "Bader charges", "method": {"name": "r²SCAN+rVV10, with Bader's analysis of the density", "program": "our DFT code", "known_error": "In our tests on over 100 crystals, our DFT code's and VASP's mean charges of an element differed by 0.01 e in the median, and by about 0.3 e at most, in perchlorates, where our DFT code's match a calculation with all the electrons."}, "notes": ["A Bader charge is not an oxidation state: in a salt it's usually smaller, and in an alloy it also counts how the atoms share the space.", "Our own script averages the atoms' charges, and gives any maximum of the density on a bond between two like atoms of a non-metal or metalloid to those atoms.", "The values leave out spin–orbit coupling.", "The remaining notes are on the crystal's structure and ground state.", "Nearly all the compounds of Fr from which the hull is built are copies of like elements' compounds, so a missing competing phase is likelier than usual.", "The gap of a halide in r²SCAN+rVV10 is typically 25 to 35% too narrow, by our tests.", "With spin–orbit coupling a gap in r²SCAN+rVV10 is usually too narrow, so it needn't be nearer the real one than the gap without."], "values": {"mean_charges_e": {"Fr": 0.87, "Nb": 2.18, "Br": -0.51}, "mean_basin_volumes_Å3": {"Fr": 40.6, "Nb": 12.1, "Br": 35.4}}, "structure": {"cell": {"a": 12.74, "b": 6.59, "c": 12.885, "beta": 101.39}, "sites": [["Fr", "4e", 0, 0.0996, 0.25], ["Nb", "4c", 0.25, 0.25, 0], ["Br", "8f", 0.0769, 0.3973, 0.8969], ["Br", "8f", 0.1505, 0.0643, 0.5377], ["Br", "8f", 0.2141, 0.4157, 0.1668]], "relaxed_in": "r²SCAN+rVV10", "starting_structure": "a guess, made by putting other elements into another crystal's structure, with its cell estimated from like compounds, by learned potentials and a fit to DFT's volumes"}, "ground_state": {"method": "r²SCAN+rVV10", "program": "our DFT code", "energy_above_hull_meV_per_atom": 0, "magnetic_order": "none"}, "run_times": {"this_property": ["Our DFT code, r²SCAN+rVV10 single point with Bader charges (16 atoms, 72 k-points): 23 s on 16 vCPUs (Intel Xeon)."]}}